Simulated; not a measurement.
{"formula": "KLa(NH2)4", "space_group": "C2/c", "property": "Bader charges", "method": {"name": "r²SCAN, with Bader's analysis of the density", "program": "our DFT code", "known_error": "In our tests on over 100 crystals, our DFT code's and VASP's mean charges of an element differed by 0.01 e in the median, and by about 0.3 e at most, in perchlorates, where our DFT code's match a calculation with all the electrons."}, "notes": ["A Bader charge is not an oxidation state: in a salt it's usually smaller, and in an alloy it also counts how the atoms share the space.", "Our own script averages the atoms' charges, and gives any maximum of the density on a bond between two like atoms of a non-metal or metalloid to those atoms.", "The remaining notes are on the crystal's structure and ground state.", "The gap in r²SCAN is typically 20 to 30% too narrow, by our tests."], "structure": {"cell": {"a": 7.446, "b": 17.065, "c": 6.257, "beta": 121.49}, "sites": [["K", "4e", 0, 0.193, 0.25], ["La", "4e", 0, 0.429, 0.25], ["N", "8f", 0.2219, 0.4509, 0.7213], ["N", "8f", 0.2245, 0.3277, 0.2149], ["H", "8f", 0.1245, 0.1631, 0.7401], ["H", "8f", 0.1322, 0.0241, 0.1953], ["H", "8f", 0.1576, 0.3018, 0.0425], ["H", "8f", 0.2253, 0.4164, 0.857]], "relaxed_in": "r²SCAN", "starting_structure": "a guess, made by putting other elements into another crystal's structure, and relaxing or resizing it with learned potentials"}, "values": {"mean_charges_e": {"K": 0.84, "La": 2.14, "N": -1.37, "H": 0.31}, "mean_basin_volumes_Å3": {"K": 21.4, "La": 20.5, "N": 20.6, "H": 5.6}}, "ground_state": {"method": "r²SCAN", "program": "our DFT code", "energy_above_hull_meV_per_atom": 0, "magnetic_order": "none"}, "run_times": {"this_property": ["Our DFT code, r²SCAN single point with Bader charges (28 atoms, 120 k-points): 16 s on 16 vCPUs (Intel Xeon)."]}}